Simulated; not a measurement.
{"title": "Diffusion of S through Ru, as an interstitial", "series": ["Light impurities in Ru, between the sites", "S in elemental metals, between the sites"], "method": "Plane-wave PAW DFT in VASP 6.6.1, in a neutral periodic cell of the ideal crystal, of fixed size, with no spin–orbit coupling. The supercells have no spin, though PBEsol tested the guest's main structures for a moment. The learned potentials PET-OMat-S 1.0 and PET-MAD-S 1.6 proposed structures and shaped the optimiser's steps, and give none of the values. r²SCAN relaxed them with quicker settings: a coarse 3×3×2 k-mesh, a smearing of 0.2 eV, a cutoff of 400 eV, and softer PAW datasets, some with fewer semicore shells. Those also gave the guest's force constants, by central differences with the host held still. Its final energies are single points at 500 eV, with the recommended or harder datasets, on a 6×6×5 mesh in the coarse mesh's density (Harris's energy), extrapolated from a smearing of 0.1 eV to none. For those each structure was given any symmetry that it had within 0.1 Å, and stretched to those datasets' lattice, which was relaxed at 800 eV. r²SCAN+rVV10, PBEsol and RPBE gave single points at those structures on the coarse mesh, stretched to each one's own lattice (for r²SCAN+rVV10 only to first order, by the pressure), and take r²SCAN's correction for the mesh and its force constants. Each relaxed its own gases and elements.", "search": "Between them the potentials found 4 forms and tried 62 paths. r²SCAN's runs on those that could matter numbered 8 for single points, 1 for relaxations and 4 for searches for saddles. Each new saddle that converged was followed down to its ends. Twenty random cases were searched again, harder and from another seed but with the same potentials. They gave no path that was over 0.02 eV (1%) lower. The guest may push out a host atom that stays near, but the crystal has no other defect. In a real film, grain boundaries are often much faster than the lattice.", "definitions": "A migration barrier is the highest saddle of the lowest path found on which the guest can travel without end in those directions, over its lowest form. Directions are on the conventional cell's three axes. The diffusivity is a lone interstitial's, from harmonic transition-state theory for each hop found, summed over the crystal's network of them. It counts only the guest's own vibrations, and leaves out the host's, tunnelling, recrossing, expansion, melting and changes of phase. The theory fails where a barrier is under a few kT, and an error of 0.1 eV is 0.75 decades at 400 °C. The activation energy and D₀ are those of the tangent to ln D against 1/kT. The permeability is the interstitials' steady flux times a film's thickness, with 1 bar of each named gas on one side and no guest on the other. It assumes a dilute solution, surfaces in equilibrium with the gases, and that no compound of the guest forms, so under a reactive gas it's only a coefficient, to be scaled down to the guest's real activity. A relaxation volume is the defect's swelling of the crystal at a fixed shape: the rise in the cell's pressure times its volume, over the bulk modulus for an even scaling of the perfect crystal. A free crystal's can differ much where the crystal is anisotropic or its atoms shift under pressure, and a small one even in sign. The strain energy is roughly what the even swelling would release, and hasn't been taken off.", "known_errors": "We found no sound measurement for this sort of guest and host, so these values are unchecked. In tests, a still finer mesh moved barriers by up to 0.04 eV (3%) in eight cases, harder datasets at 600 eV by up to 0.01 eV (1%) in six, and a self-consistent density by as much in five. The fine mesh's own correction can be 0.2 eV (about 10%), so the path that the coarse one chose may not be quite the lowest. The cell's size wasn't tested. Relaxation volumes come from the coarse mesh, and were up to 12% off for five interstitials, and probably about 20% for copper's vacancy, though one doubtful test gave 50%. A hop that seemed to lie well under the highest had only one single point, which can miss its top.", "doubts": ["Some of these results are doubtful; see the notes after them."], "host": {"name": "Ru", "structure": "hexagonal close-packed", "space_group": "P6_3/mmc (194)", "r²SCAN lattice constants, Å": [2.708, 2.708, 4.268], "r²SCAN bulk modulus, under a uniform stretch with no relaxation, GPa": 339, "supercell": "96 sites, about 11 Å or more from their images"}, "traps": "In r²SCAN, a vacancy binds this guest by 4.90 eV. With vacancies in equilibrium, r²SCAN has only about 10^-18 of the guests as interstitials at 400 °C. So a measured diffusivity would be that much lower, unless the guest moves faster with vacancies, which wasn't calculated. Such traps lower the effective diffusivity, but not the steady permeation by interstitials.", "values": {"migration barrier within the (0 0 1) plane, eV": {"static": {"r²SCAN": 0.9, "r²SCAN+rVV10": 0.92, "PBEsol": 0.97, "RPBE": 0.88}, "with zero-point energies": {"r²SCAN": 0.88, "r²SCAN+rVV10": 0.9, "PBEsol": 0.96, "RPBE": 0.86}}, "migration barrier in all three dimensions, eV": {"static": {"r²SCAN": 1.08, "r²SCAN+rVV10": 1.08, "PBEsol": 1.11, "RPBE": 1.02}, "with zero-point energies": {"r²SCAN": 1.07, "r²SCAN+rVV10": 1.07, "PBEsol": 1.1, "RPBE": 1.01}}, "agreement": "r²SCAN, r²SCAN+rVV10, PBEsol and RPBE put the lowest static barrier from 0.88 to 0.97 eV, a spread of 10% of r²SCAN's value.", "diffusivity in the fastest direction": {"direction, in r²SCAN at 400 °C": "within the (0 0 1) plane", "log₁₀ D, with D in m²/s": {"100 °C": {"r²SCAN": -18.3, "r²SCAN+rVV10": -18.6, "PBEsol": -19.3, "RPBE": -18.0}, "400 °C": {"r²SCAN": -12.9, "r²SCAN+rVV10": -13.1, "PBEsol": -13.5, "RPBE": -12.7}, "800 °C": {"r²SCAN": -10.4, "r²SCAN+rVV10": -10.5, "PBEsol": -10.7, "RPBE": -10.3}}, "activation energy at 400 °C, eV": {"r²SCAN": 0.9, "r²SCAN+rVV10": 0.92, "PBEsol": 0.97, "RPBE": 0.88}, "log₁₀ D₀ at 400 °C, with D₀ in m²/s": {"r²SCAN": -6.2, "r²SCAN+rVV10": -6.2, "PBEsol": -6.2, "RPBE": -6.2}}, "diffusivity in the slowest direction": {"direction, in r²SCAN at 400 °C": "along [0 0 1]", "log₁₀ D, with D in m²/s": {"100 °C": {"r²SCAN": -21.1, "r²SCAN+rVV10": -21.1, "PBEsol": -21.5, "RPBE": -20.3}, "400 °C": {"r²SCAN": -14.5, "r²SCAN+rVV10": -14.6, "PBEsol": -14.8, "RPBE": -14.1}, "800 °C": {"r²SCAN": -11.5, "r²SCAN+rVV10": -11.5, "PBEsol": -11.7, "RPBE": -11.2}}, "activation energy at 400 °C, eV": {"r²SCAN": 1.08, "r²SCAN+rVV10": 1.09, "PBEsol": 1.11, "RPBE": 1.02}, "log₁₀ D₀ at 400 °C, with D₀ in m²/s": {"r²SCAN": -6.4, "r²SCAN+rVV10": -6.4, "PBEsol": -6.4, "RPBE": -6.4}}, "log₁₀ of the permeability in the fastest direction, in atoms m⁻¹ s⁻¹": {"under S₂": {"100 °C": {"r²SCAN": -40.9, "r²SCAN+rVV10": -40.2, "PBEsol": -38.7, "RPBE": -40.6}, "400 °C": {"r²SCAN": -15.0, "r²SCAN+rVV10": -14.6, "PBEsol": -13.8, "RPBE": -14.8}, "800 °C": {"r²SCAN": -2.9, "r²SCAN+rVV10": -2.7, "PBEsol": -2.1, "RPBE": -2.8}}, "under H₂S and H₂": {"100 °C": {"r²SCAN": -48.9, "r²SCAN+rVV10": -48.1, "PBEsol": -48.7, "RPBE": -48.0}, "400 °C": {"r²SCAN": -18.3, "r²SCAN+rVV10": -17.9, "PBEsol": -18.2, "RPBE": -17.9}, "800 °C": {"r²SCAN": -4.1, "r²SCAN+rVV10": -3.8, "PBEsol": -4.0, "RPBE": -3.8}}}}, "the lowest form, in r²SCAN": {"form": "The guest lies 1.89 Å from the nearest site, which is one of Ru.", "guest's nearest atoms' distances, Å": {"Ru": [2.13, 2.13, 2.13, 2.13, 2.13, 2.13]}, "guest's Bader charge, e": -0.49, "guest's Bader volume, Å³": 10.2, "quanta of the guest's vibrations, meV": [53, 62, 62], "relaxation volume, Å³": 18.3, "strain energy of the fixed cell, eV": 0.27, "atoms around the guest (x y z from it, Å)": "Ru 0.00 1.78 -1.17; Ru -1.54 -0.89 -1.17; Ru 1.54 -0.89 -1.17; Ru -1.54 0.89 1.17; Ru 1.54 0.89 1.17; Ru 0.00 -1.78 1.17; Ru -2.74 1.58 -1.09; Ru 2.74 1.58 -1.09; Ru 0.00 -3.17 -1.09; Ru 0.00 3.17 1.09; Ru 2.74 -1.58 1.09; Ru -2.74 -1.58 1.09"}, "the highest saddle for travel within the (0 0 1) plane, in r²SCAN": {"on a hop in which": "the guest moves 1.61 Å", "form": "The guest lies 1.5 Å from the nearest site, which is one of Ru.", "guest's nearest atoms' distances, Å": {"Ru": [2.03, 2.04, 2.04, 2.34, 2.58, 2.58, 2.61]}, "guest's Bader charge, e": -0.42, "guest's Bader volume, Å³": 10.8, "quanta of the guest's vibrations across the path, meV": [71, 75], "relaxation volume, Å³": 19.9, "strain energy of the fixed cell, eV": 0.32, "atoms around the guest (x y z from it, Å)": "Ru 0.65 -0.38 -1.88; Ru 0.61 1.64 1.04; Ru -1.12 -1.35 1.04; Ru 1.91 -1.10 0.79; Ru -0.77 2.04 -1.38; Ru -2.15 -0.35 -1.38; Ru -2.15 1.24 0.80; Ru 0.52 -0.30 2.93; Ru 1.92 2.03 -1.38; Ru -0.80 -2.68 -1.38"}, "the highest saddle for travel in all three dimensions, in r²SCAN": {"on a hop in which": "the guest moves 2.13 Å", "form": "The guest lies 1.56 Å from the nearest site, which is one of Ru.", "guest's nearest atoms' distances, Å": {"Ru": [2.0, 2.0, 2.0]}, "guest's Bader charge, e": -0.39, "guest's Bader volume, Å³": 10.6, "quanta of the guest's vibrations across the path, meV": [78, 78], "relaxation volume, Å³": 18.9, "strain energy of the fixed cell, eV": 0.29, "atoms around the guest (x y z from it, Å)": "Ru 0.00 -2.00 0.00; Ru -1.73 1.00 0.00; Ru 1.73 1.00 0.00; Ru -1.38 -0.80 -2.13; Ru 1.38 -0.80 -2.13; Ru 0.00 1.59 -2.13; Ru -1.38 -0.80 2.13; Ru 1.38 -0.80 2.13; Ru 0.00 1.59 2.13; Ru 2.75 -1.59 0.00; Ru -2.75 -1.59 0.00; Ru 0.00 3.18 0.00"}, "path": {"about": "These hops can be repeated without end, with any steps between forms that differ by under 0.35 Å, which are taken to have no barrier and aren't listed. Energies here are r²SCAN's with the quicker settings, which can be 0.1 eV or more off, over form A, which is the lowest. A form with no energy wasn't fully relaxed in DFT, and its shape may be a learned potential's.", "forms": {"A": {"energy, eV": 0.0, "form": "The guest lies 1.89 Å from the nearest site, which is one of Ru.", "guest's nearest atoms' distances, Å": {"Ru": [2.13, 2.13, 2.13, 2.13, 2.13, 2.13]}}, "B": {"energy, eV": null, "form": "The guest lies 1.48 Å from the nearest site, which is one of Ru.", "guest's nearest atoms' distances, Å": {"Ru": [2.03, 2.06, 2.06, 2.06]}}}, "hops": [{"from": "A", "to": "B", "in which": "the guest moves 1.61 Å", "top, eV": 0.82}, {"from": "B", "to": "A", "in which": "the guest moves 1.61 Å", "top, eV": 0.82}]}, "notes_on_the_results": {"doubts": ["The fixed cell holds 0.27 eV of strain with the lowest interstitial, and in a larger one its energy would probably be lower by half of that or more.", "The fixed cell holds 0.32 eV of strain with the highest saddle, and in a larger one its energy would probably be lower by half of that or more.", "The fixed cell holds 0.29 eV of strain with the highest saddle of a further direction, and in a larger one its energy would probably be lower by half of that or more."]}, "run_times": ["a perfect crystal, relaxed in r²SCAN in VASP, 3 runs (2 atoms): 57 to 216 s each on 32 vCPUs (AMD EPYC, Intel Xeon).", "a perfect crystal, relaxed in PBEsol in VASP, 2 runs (2 atoms): 61 to 92 s each on 32 vCPUs (AMD EPYC).", "a perfect crystal, relaxed in RPBE in VASP, 2 runs (2 atoms): 104 to 131 s each on 32 vCPUs (AMD EPYC).", "a perfect crystal, relaxed in r²SCAN+rVV10 in VASP, 2 runs (2 atoms): 146 to 169 s each on 32 vCPUs (AMD EPYC, Intel Xeon).", "a reference gas, relaxed in r²SCAN in VASP, with its vibrations, 3 runs (2 to 3 atoms): 197 to 384 s each on 16 vCPUs (AMD EPYC).", "a reference gas, relaxed in PBEsol in VASP, with its vibrations, 3 runs (2 to 3 atoms): 159 to 232 s each on 16 vCPUs (AMD EPYC).", "a reference gas, relaxed in RPBE in VASP, with its vibrations, 3 runs (2 to 3 atoms): 90 to 222 s each on 16 vCPUs (AMD EPYC, Intel Xeon).", "a reference gas, relaxed in r²SCAN+rVV10 in VASP, with its vibrations, 3 runs (2 to 3 atoms): 550 to 1,131 s each on 16 vCPUs (AMD EPYC, Intel Xeon).", "single points in r²SCAN and r²SCAN+rVV10 in VASP, with Bader charges by critic2, and r²SCAN's levels on the fine mesh, 4 runs (96 to 97 atoms): 4,371 to 8,955 s each on 32 vCPUs (AMD EPYC, Intel Xeon).", "a PBEsol single point in VASP, on the coarse mesh, 4 runs (96 to 97 atoms): 1,315 to 1,786 s each on 16 vCPUs (AMD EPYC, Intel Xeon).", "a RPBE single point in VASP, on the coarse mesh, 4 runs (96 to 97 atoms): 1,810 to 2,593 s each on 16 vCPUs (AMD EPYC, Intel Xeon).", "a search for forms and paths with the learned potential PET-OMat-S 1.0, which only proposes structures (97 atoms): 415 s on 8 vCPUs (Intel Xeon).", "a search for forms and paths with the learned potential PET-MAD-S 1.6, which only proposes structures (97 atoms): 485 s on 8 vCPUs (AMD EPYC).", "the choice of the next runs, with any further paths from the learned potential PET-OMat-S 1.0, 5 runs: 1 to 3 s each on 4 vCPUs (AMD EPYC, Intel Xeon).", "a r²SCAN single point in VASP, to screen a proposed structure, 8 runs (97 atoms): 883 to 1,632 s each on 16 vCPUs (AMD EPYC, Intel Xeon).", "a r²SCAN relaxation in VASP, with the guest's force constants (97 atoms): 3,350 s on 32 vCPUs (AMD EPYC).", "a r²SCAN search for a saddle in VASP, with the guest's force constants and a descent to its ends, 3 runs (97 atoms): 5,276 to 9,689 s each on 32 vCPUs (AMD EPYC, Intel Xeon).", "a r²SCAN search for a saddle in VASP, from an elastic band, with the guest's force constants and a descent to its ends (97 atoms): 32,174 s on 32 vCPUs (AMD EPYC).", "PBEsol single points in VASP, with and without spin, 2 runs (97 atoms): 2,673 to 2,916 s each on 16 vCPUs (AMD EPYC)."]}